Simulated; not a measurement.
{"material": "F-43m ZnS(110) on R-3m CsICl₂(01-12)", "family": "junctions of semiconductors and insulators", "design": {"substrate": "CsICl2", "film": "ZnS", "fit": 1}, "method": "One abrupt interface between two stoichiometric slabs in vacuum, at 0 K, with the film strained to the substrate. Indices are on the axes of each space group's standard setting. Each crystal was relaxed beforehand in r²SCAN+rVV10 in VASP. The learned potential PET-MAD ranked its faces and endings, and with D3 chose the arrangement, and but for magnetic metals and some other magnets set the film's thinning and inner displacements and each slab's far face, which DFT holds as they are. r²SCAN+rVV10 in our DFT code (PAW, 480 eV, dipole correction) relaxed up to 6 Å on each side of the interface, and the same atoms of each slab alone, for up to three pairs of endings. The values are those of the pair with the highest work of separation less the cost of its two cuts, which is the potential's less what the bare slabs gain in DFT. Band edges are those of the unstrained bulk crystals in HSE06, plus any spin–orbit shift from r²SCAN in VASP, lined up by the atoms' potentials in each slab's middle, and followed to the interface along any field there.", "check_against_measurements": {"summary": "The valence offsets were compared with published measurements on 103 pairs, whatever face was measured, and the conduction offsets on 40, many of them derived from measured gaps. They were 0.91 and 0.93 eV off (root mean square). Half of the valence offsets were within 0.38 eV, but 19 missed by over 1 eV, and the worst by 3.9 eV. Sorted afterwards, those with a face that is said to be made neutral by a partly filled plane, or with a warning of a field, did no better than predicting no change, and those with a gap of over 6 eV were about 1.2 eV off. The work and the dipole are unchecked. About a fifth of the library was added after this comparison: most of its magnets, ordered alloys and semimetals, every crystal of over 24 atoms, and those with Pr, Nd or a noble gas.", "properties": {"valence offset": {"bar": "missed, with a mean error in a change of 0.92 eV, against a bar of 0.35 and 1.76 for predicting no change", "least_change_taken_as_resolved": "0.95 eV"}, "conduction offset": {"bar": "missed, with a mean error in a change of 0.70 eV, against a bar of 0.35 and 1.42 for predicting no change", "least_change_taken_as_resolved": "0.95 eV"}}}, "known_limit": "Our DFT code often warns that a k-mesh, which is shifted off Γ, lacks the crystal's symmetry. For 107 bulk crystals with that warning, the HSE06 gaps were within 0.1 eV of VASP's. Its effect on the slabs is untested.", "warnings": ["Nothing tests how far the two crystals would react in time, or whether this interface could be grown. Other faces, endings or oxygen contents can give very different values."], "substrate": {"formula": "CsICl2", "space_group": "R-3m", "lattice_lengths_A": [6.236, 6.236, 12.248], "face": "(01-12)", "cells_in_the_ending": 1, "outer_planes_before_relaxing": "Cl, CsI at 1.7 Å", "on_the_relaxed_bare_face": "each element's outermost atom lies at a depth of 0.0 Å for Cl, 1.6 Å for I and 1.8 Å for Cs", "hse06_gap_eV": 3.21, "r2scan_rvv10_gap_without_spin_orbit_coupling_eV": 2.47, "spin_orbit_coupling_included": true, "bare_ionisation_energy_eV": 6.86, "bare_electron_affinity_eV": 3.65}, "film": {"formula": "ZnS", "space_group": "F-43m", "lattice_lengths_A": [5.37, 5.37, 5.37], "face": "(110)", "cells_in_the_ending": 1, "outer_planes_before_relaxing": "ZnS, ZnS at 1.9 Å", "on_the_relaxed_bare_face": "each element's outermost atom lies at a depth of 0.0 Å for S and 0.6 Å for Zn", "note": "The lattice lengths are the unstrained crystal's, and the bare levels the strained film's.", "hse06_gap_eV": 3.4, "r2scan_rvv10_gap_without_spin_orbit_coupling_eV": 2.7, "spin_orbit_coupling_included": true, "bare_ionisation_energy_eV": 6.79, "bare_electron_affinity_eV": 3.38}, "fit": "5 cells of ZnS(110) on 3 of CsICl₂(01-12), with [001] along [01-1-1], in 101.8 Å² and 160 atoms; the film is strained by +1.4% and −1.5% in the plane and −0.2% along its normal", "values": {"valence_offset_eV": 0.73, "conduction_offset_eV": 0.93, "work_of_separation_J_per_m2": 0.39, "shortest_distance_across_A": 2.47, "interface_dipole_eV": 0.66, "alignment": "staggered (type II), with the lower conduction edge in CsICl₂ and the higher valence edge in ZnS"}, "standard_errors": {}, "definitions": {"valence_offset_eV": "The film's valence edge less the substrate's.", "conduction_offset_eV": "The film's conduction edge less the substrate's.", "work_of_separation_J_per_m2": "The energy to part the interface into two relaxed slabs, with the film still strained.", "shortest_distance_across_A": "The shortest distance between an atom of the substrate and one of the film.", "interface_dipole_eV": "How far joining raises the film's levels against the substrate's, from where a common vacuum level puts them."}, "search": ["the learned potential PET-MAD, with D3's dispersion, relaxed 32 placings, and has a work of separation of 0.38 J/m² for this one", "CsICl₂ ends, before relaxing and in one cell of its face, in Cl, CsI at 1.7 Å", "ZnS ends, before relaxing and in one cell of its face, in ZnS, ZnS at 1.9 Å"], "other_endings": [], "bonding": "shortest distance across 2.47 Å (Zn–Cl, the film's atom first); contacts within 1.17 times their covalent radii and 0.7 Å of both atoms' shortest: Zn–Cl 2.9 per nm² at 2.47–2.56 Å, S–Cs 2.9 per nm² at 3.73–3.80 Å", "structure": {"cell_A": [[5.444, 0.0, 0.0], [0.0, 18.709, 0.0], [0.0, 0.0, 51.84]], "symbols": "Cl Cs I Cl Cl Cs I Cl Cl Cs I Cl Cl Cs I Cl Cl Cs I Cl Cl Cs I Cl Cl Cs I Cl Cl Cs I Cl Cl Cs I Cl Cl Cs I Cl Cl Cs I Cl Cl Cs I Cl Cl Cs I Cl Cl Cs I Cl Cl Cs I Cl Zn S Zn S Zn S Zn S Zn S Zn S Zn S Zn S Zn S Zn S Zn S Zn S Zn S Zn S Zn S Zn S Zn S Zn S Zn S Zn S Zn S Zn S Zn S Zn S Zn S Zn S Zn S Zn S Zn S Zn S Zn S Zn S Zn S Zn S Zn S Zn S Zn S Zn S Zn S Zn S Zn S Zn S Zn S Zn S Zn S Zn S Zn S Zn S Zn S Zn S", "substrate_atoms": 60, "positions_from_the_learned_potential_A": [[1.22, 3.11, 6.58], [2.05, 0.01, 8.42], [4.77, 3.12, 8.25], [2.85, 3.12, 10.0], [4.81, 0.01, 10.71], [0.17, 3.12, 12.41], [2.89, 0.0, 12.41], [0.98, 0.0, 14.1], [2.93, 3.12, 14.78], [3.74, 0.0, 16.46], [1.02, 3.12, 16.46], [4.55, 3.12, 18.15], [1.06, 0.0, 18.83], [1.87, 3.12, 20.51], [4.59, 0.0, 20.51], [2.64, 18.71, 22.18], [4.68, 3.19, 22.88], [5.32, 18.69, 24.46], [2.81, 2.93, 24.58], [0.96, 2.61, 26.33], [1.22, 9.35, 6.58], [2.05, 6.24, 8.42], [4.77, 9.36, 8.25], [2.85, 9.36, 10.0], [4.81, 6.24, 10.71], [0.17, 9.35, 12.41], [2.89, 6.24, 12.41], [0.98, 6.24, 14.1], [2.93, 9.35, 14.78], [3.74, 6.24, 16.46], [1.02, 9.35, 16.46], [4.55, 9.35, 18.15], [1.06, 6.24, 18.83], [1.87, 9.35, 20.51], [4.59, 6.24, 20.51], [2.69, 6.23, 22.27], [4.74, 9.37, 22.93], [5.33, 6.16, 24.79], [2.84, 9.34, 24.56], [0.92, 9.32, 26.29], [1.22, 15.59, 6.58], [2.05, 12.48, 8.42], [4.77, 15.59, 8.25], [2.85, 15.59, 10.0], [4.81, 12.48, 10.71], [0.17, 15.59, 12.41], [2.89, 12.47, 12.41], [0.98, 12.47, 14.1], [2.93, 15.59, 14.78], [3.74, 12.47, 16.46], [1.02, 15.59, 16.46], [4.55, 15.59, 18.15], [1.06, 12.47, 18.83], [1.87, 15.59, 20.51], [4.59, 12.47, 20.51], [2.69, 12.48, 22.27], [4.68, 15.51, 22.88], [5.33, 12.53, 24.82], [2.81, 15.74, 24.57], [0.96, 16.04, 26.32], [5.32, 18.65, 44.68], [0.96, 1.81, 45.26], [2.21, 16.77, 43.33], [3.59, 18.64, 43.22], [4.95, 18.64, 41.32], [0.89, 16.77, 41.37], [2.22, 1.79, 39.45], [3.59, 18.63, 39.45], [4.94, 18.63, 37.56], [0.87, 1.79, 37.56], [2.22, 16.76, 35.66], [3.59, 18.63, 35.66], [4.94, 18.63, 33.77], [0.87, 16.76, 33.77], [2.23, 16.8, 31.87], [3.63, 18.64, 31.84], [4.88, 18.65, 29.81], [0.87, 16.81, 29.98], [2.42, 16.73, 28.26], [3.59, 18.65, 27.89], [5.32, 3.68, 44.68], [0.96, 5.55, 45.26], [2.21, 1.81, 43.33], [3.59, 3.68, 43.22], [4.95, 3.67, 41.32], [0.89, 1.8, 41.37], [2.22, 5.54, 39.45], [3.59, 3.67, 39.45], [4.94, 3.67, 37.56], [0.87, 5.54, 37.56], [2.22, 1.79, 35.66], [3.59, 3.67, 35.66], [4.94, 3.67, 33.77], [0.87, 1.79, 33.77], [2.23, 1.77, 31.87], [3.59, 3.66, 31.89], [4.96, 3.65, 29.98], [0.87, 1.78, 29.98], [2.42, 1.87, 28.27], [3.73, 3.72, 28.08], [5.32, 7.42, 44.68], [0.96, 9.29, 45.26], [2.21, 5.55, 43.33], [3.59, 7.42, 43.22], [4.95, 7.41, 41.32], [0.89, 5.54, 41.37], [2.22, 9.28, 39.45], [3.59, 7.41, 39.45], [4.94, 7.41, 37.56], [0.87, 9.28, 37.56], [2.22, 5.54, 35.66], [3.59, 7.41, 35.66], [4.94, 7.41, 33.77], [0.87, 5.54, 33.77], [2.25, 5.55, 31.91], [3.62, 7.42, 31.86], [4.93, 7.45, 29.89], [0.85, 5.56, 30.04], [2.6, 5.55, 28.61], [3.66, 7.41, 27.97], [5.32, 11.16, 44.68], [0.96, 13.03, 45.26], [2.21, 9.29, 43.33], [3.59, 11.16, 43.22], [4.95, 11.16, 41.32], [0.89, 9.29, 41.37], [2.22, 13.02, 39.45], [3.59, 11.15, 39.45], [4.94, 11.15, 37.56], [0.87, 13.02, 37.56], [2.22, 9.28, 35.66], [3.59, 11.15, 35.66], [4.94, 11.15, 33.77], [0.87, 9.28, 33.77], [2.23, 9.29, 31.88], [3.61, 11.15, 31.86], [4.93, 11.14, 29.9], [0.88, 9.29, 29.99], [2.4, 9.3, 28.25], [3.66, 11.18, 27.97], [5.32, 14.9, 44.68], [0.96, 16.77, 45.26], [2.21, 13.03, 43.33], [3.59, 14.9, 43.22], [4.95, 14.9, 41.32], [0.89, 13.03, 41.37], [2.22, 16.76, 39.45], [3.59, 14.89, 39.45], [4.94, 14.89, 37.56], [0.87, 16.76, 37.56], [2.22, 13.02, 35.66], [3.59, 14.89, 35.66], [4.94, 14.89, 33.77], [0.87, 13.02, 33.77], [2.25, 13.02, 31.91], [3.59, 14.91, 31.89], [4.96, 14.94, 29.97], [0.85, 13.02, 30.05], [2.6, 13.04, 28.61], [3.72, 14.88, 28.07]], "relaxed_positions_A": [[1.22, 3.11, 6.58], [2.05, 0.01, 8.42], [4.77, 3.12, 8.25], [2.85, 3.12, 10.0], [4.81, 0.01, 10.71], [0.17, 3.12, 12.41], [2.89, 0.0, 12.41], [0.98, 0.0, 14.1], [2.93, 3.12, 14.78], [3.74, 0.0, 16.46], [1.02, 3.12, 16.46], [4.55, 3.12, 18.15], [1.06, 0.0, 18.83], [1.87, 3.12, 20.51], [4.59, 0.0, 20.51], [2.64, 18.7, 22.16], [4.66, 3.17, 22.84], [5.32, 18.69, 24.45], [2.78, 2.93, 24.56], [0.94, 2.62, 26.32], [1.22, 9.35, 6.58], [2.05, 6.24, 8.42], [4.77, 9.36, 8.25], [2.85, 9.36, 10.0], [4.81, 6.24, 10.71], [0.17, 9.35, 12.41], [2.89, 6.24, 12.41], [0.98, 6.24, 14.1], [2.93, 9.35, 14.78], [3.74, 6.24, 16.46], [1.02, 9.35, 16.46], [4.55, 9.35, 18.15], [1.06, 6.24, 18.83], [1.87, 9.35, 20.51], [4.59, 6.24, 20.51], [2.69, 6.23, 22.24], [4.73, 9.36, 22.9], [5.29, 6.13, 24.83], [2.82, 9.34, 24.55], [0.9, 9.32, 26.29], [1.22, 15.59, 6.58], [2.05, 12.48, 8.42], [4.77, 15.59, 8.25], [2.85, 15.59, 10.0], [4.81, 12.48, 10.71], [0.17, 15.59, 12.41], [2.89, 12.47, 12.41], [0.98, 12.47, 14.1], [2.93, 15.59, 14.78], [3.74, 12.47, 16.46], [1.02, 15.59, 16.46], [4.55, 15.59, 18.15], [1.06, 12.47, 18.83], [1.87, 15.59, 20.51], [4.59, 12.47, 20.51], [2.69, 12.47, 22.25], [4.67, 15.52, 22.84], [5.28, 12.56, 24.86], [2.78, 15.75, 24.56], [0.94, 16.03, 26.31], [5.32, 18.66, 44.67], [0.96, 1.82, 45.24], [2.21, 16.79, 43.31], [3.59, 18.66, 43.2], [4.95, 18.66, 41.31], [0.89, 16.78, 41.35], [2.22, 1.81, 39.44], [3.59, 18.65, 39.44], [4.94, 18.65, 37.54], [0.87, 1.81, 37.54], [2.22, 16.78, 35.65], [3.59, 18.65, 35.65], [4.94, 18.65, 33.75], [0.87, 16.78, 33.75], [2.22, 16.81, 31.86], [3.63, 18.65, 31.81], [4.88, 18.65, 29.79], [0.87, 16.81, 29.96], [2.43, 16.73, 28.26], [3.6, 18.65, 27.84], [5.32, 3.7, 44.67], [0.96, 5.57, 45.24], [2.21, 1.82, 43.31], [3.59, 3.69, 43.2], [4.95, 3.69, 41.31], [0.89, 1.82, 41.35], [2.22, 5.55, 39.44], [3.59, 3.68, 39.44], [4.94, 3.68, 37.54], [0.87, 5.55, 37.54], [2.22, 1.81, 35.65], [3.59, 3.68, 35.65], [4.94, 3.68, 33.75], [0.87, 1.81, 33.75], [2.22, 1.78, 31.86], [3.6, 3.67, 31.87], [4.97, 3.65, 29.96], [0.87, 1.78, 29.96], [2.43, 1.87, 28.27], [3.74, 3.73, 28.04], [5.32, 7.44, 44.67], [0.96, 9.31, 45.24], [2.21, 5.56, 43.31], [3.59, 7.44, 43.2], [4.95, 7.43, 41.31], [0.89, 5.56, 41.35], [2.22, 9.29, 39.44], [3.59, 7.42, 39.44], [4.94, 7.42, 37.54], [0.87, 9.29, 37.54], [2.22, 5.55, 35.65], [3.59, 7.42, 35.65], [4.94, 7.42, 33.75], [0.87, 5.55, 33.75], [2.24, 5.56, 31.9], [3.61, 7.43, 31.84], [4.93, 7.45, 29.88], [0.85, 5.57, 30.02], [2.6, 5.55, 28.6], [3.66, 7.41, 27.94], [5.32, 11.18, 44.67], [0.96, 13.05, 45.24], [2.21, 9.31, 43.31], [3.59, 11.18, 43.2], [4.95, 11.17, 41.31], [0.89, 9.3, 41.35], [2.22, 13.04, 39.44], [3.59, 11.17, 39.44], [4.94, 11.17, 37.54], [0.87, 13.04, 37.54], [2.22, 9.29, 35.65], [3.59, 11.17, 35.65], [4.94, 11.17, 33.75], [0.87, 9.29, 33.75], [2.23, 9.29, 31.88], [3.61, 11.16, 31.84], [4.93, 11.14, 29.89], [0.88, 9.3, 29.97], [2.41, 9.3, 28.25], [3.67, 11.18, 27.95], [5.32, 14.92, 44.67], [0.96, 16.79, 45.24], [2.21, 13.05, 43.31], [3.59, 14.92, 43.2], [4.95, 14.91, 41.31], [0.89, 13.04, 41.35], [2.22, 16.78, 39.44], [3.59, 14.91, 39.44], [4.94, 14.91, 37.54], [0.87, 16.78, 37.54], [2.22, 13.04, 35.65], [3.59, 14.91, 35.65], [4.94, 14.91, 33.75], [0.87, 13.04, 33.75], [2.24, 13.03, 31.9], [3.6, 14.92, 31.86], [4.96, 14.94, 29.96], [0.85, 13.03, 30.02], [2.6, 13.04, 28.61], [3.73, 14.87, 28.03]], "largest_force_eV_per_A": 0.022}, "run_times": ["structure search with the learned potential PET-MAD and D3 (160 atoms): 363 s on 16 vCPUs (AMD EPYC).", "r²SCAN+rVV10 potentials and edges of a bulk crystal in our DFT code, 2 runs (2 to 4 atoms): 4 to 6 s each on 16 vCPUs (AMD EPYC, Intel Xeon).", "HSE06 band edges of a bulk crystal in our DFT code, 2 runs (2 to 4 atoms): 6 to 9 s each on 16 vCPUs (AMD EPYC, Intel Xeon).", "r²SCAN+rVV10 relaxation of a slab in our DFT code, 3 runs (60 to 160 atoms): 77 to 704 s each on 16 vCPUs (AMD EPYC).", "r²SCAN+rVV10 single point of a slab in our DFT code, 3 runs (60 to 160 atoms): 57 to 209 s each on 16 vCPUs (AMD EPYC)."]}